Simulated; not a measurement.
{"formula": "RhGeS", "space_group": "P2_1", "property": "infrared spectrum", "method": {"name": "r²SCAN, from the harmonic vibrations at Γ and the Born charges", "program": "dft", "known_error": "In our tests of r²SCAN on 200 measured infrared and Raman lines of 41 crystals, half of the frequencies were within 1.6% and nine in ten within 7%, soft ones worst, but no intensity was compared with a measurement."}, "notes": ["By symmetry, the optical modes are 17A + 16B, seen in both Raman and infrared spectra.", "Only a few kinds of bond are examined in naming a mode's motion, so it may also stretch others.", "The lines are at their harmonic, transverse frequencies. Stability away from Γ wasn't calculated. Intensities are areas, averaged over directions and for a mole of the formula as it's written. A relative one has the largest as 100. Brackets give the direction of the field that is absorbed. Only the main shares of the kinetic energy are given."], "caution": "The crystal's structure or ground state is in some doubt; see the notes after the results.", "values": {"infrared_active_lines": 33, "strongest_line_cm-1": 170, "its_intensity_km_per_mol": 166, "total_intensity_km_per_mol": 926, "highest_polar_longitudinal_frequency_cm-1": 398, "lines": [{"frequency_cm-1": 117, "symmetry": "B (⊥ b)", "relative_intensity": 8, "raman_active": true, "kinetic_energy": "Ge 57%, Rh 31%"}, {"frequency_cm-1": 119, "symmetry": "A (∥ b)", "relative_intensity": 2, "raman_active": true, "kinetic_energy": "Ge 64%, Rh 26%"}, {"frequency_cm-1": 128, "symmetry": "A (∥ b)", "relative_intensity": 1, "raman_active": true, "kinetic_energy": "Ge 69%, Rh 26%"}, {"frequency_cm-1": 140, "symmetry": "B (⊥ b)", "relative_intensity": 5, "raman_active": true, "kinetic_energy": "Rh 50%, Ge 43%"}, {"frequency_cm-1": 143, "symmetry": "A (∥ b)", "relative_intensity": 24, "raman_active": true, "kinetic_energy": "Ge 54%, Rh 38%"}, {"frequency_cm-1": 147, "symmetry": "A (∥ b)", "relative_intensity": 4, "raman_active": true, "kinetic_energy": "Rh 52%, Ge 37%"}, {"frequency_cm-1": 160, "symmetry": "A (∥ b)", "relative_intensity": 0, "raman_active": true, "kinetic_energy": "Rh 61%, Ge 32%"}, {"frequency_cm-1": 170, "symmetry": "B (⊥ b)", "relative_intensity": 100, "raman_active": true, "kinetic_energy": "Ge 59%, Rh 34%"}, {"frequency_cm-1": 183, "symmetry": "B (⊥ b)", "relative_intensity": 27, "raman_active": true, "kinetic_energy": "Rh 50%, Ge 47%"}, {"frequency_cm-1": 189, "symmetry": "A (∥ b)", "relative_intensity": 3, "raman_active": true, "kinetic_energy": "Ge 67%, Rh 30%"}, {"frequency_cm-1": 193, "symmetry": "B (⊥ b)", "relative_intensity": 2, "raman_active": true, "kinetic_energy": "Ge 82%, Rh 16%"}, {"frequency_cm-1": 209, "symmetry": "B (⊥ b)", "relative_intensity": 31, "raman_active": true, "kinetic_energy": "Rh 65%, Ge 32%"}, {"frequency_cm-1": 212, "symmetry": "A (∥ b)", "relative_intensity": 0, "raman_active": true, "kinetic_energy": "Rh 58%, Ge 36%"}, {"frequency_cm-1": 214, "symmetry": "B (⊥ b)", "relative_intensity": 18, "raman_active": true, "kinetic_energy": "Rh 51%, Ge 43%"}, {"frequency_cm-1": 217, "symmetry": "A (∥ b)", "relative_intensity": 19, "raman_active": true, "kinetic_energy": "Rh 68%, Ge 31%"}, {"frequency_cm-1": 227, "symmetry": "A (∥ b)", "relative_intensity": 22, "raman_active": true, "kinetic_energy": "Rh 65%, Ge 33%"}, {"frequency_cm-1": 229, "symmetry": "B (⊥ b)", "relative_intensity": 4, "raman_active": true, "kinetic_energy": "Rh 76%, Ge 23%"}, {"frequency_cm-1": 244, "symmetry": "A (∥ b)", "relative_intensity": 41, "raman_active": true, "kinetic_energy": "Ge 51%, Rh 42%"}, {"frequency_cm-1": 250, "symmetry": "B (⊥ b)", "relative_intensity": 29, "raman_active": true, "kinetic_energy": "Ge 51%, Rh 42%"}, {"frequency_cm-1": 279, "symmetry": "A (∥ b)", "relative_intensity": 26, "raman_active": true, "kinetic_energy": "Ge 69%, S 16%, Rh 15%"}, {"frequency_cm-1": 287, "symmetry": "B (⊥ b)", "relative_intensity": 79, "raman_active": true, "kinetic_energy": "Ge 42%, Rh 35%, S 24%", "motion": "stretches Rh–S"}, {"frequency_cm-1": 290, "symmetry": "A (∥ b)", "relative_intensity": 7, "raman_active": true, "kinetic_energy": "S 81%, Rh 16%", "motion": "stretches Rh–S"}, {"frequency_cm-1": 304, "symmetry": "B (⊥ b)", "relative_intensity": 19, "raman_active": true, "kinetic_energy": "S 67%, Ge 29%", "motion": "stretches Rh–S"}, {"frequency_cm-1": 309, "symmetry": "A (∥ b)", "relative_intensity": 5, "raman_active": true, "kinetic_energy": "S 78%, Rh 21%", "motion": "stretches Rh–S"}, {"frequency_cm-1": 312, "symmetry": "A (∥ b)", "relative_intensity": 4, "raman_active": true, "kinetic_energy": "S 85%", "motion": "stretches Ge–S"}, {"frequency_cm-1": 317, "symmetry": "B (⊥ b)", "relative_intensity": 64, "raman_active": true, "kinetic_energy": "S 75%, Rh 24%", "motion": "stretches Rh–S"}, {"frequency_cm-1": 320, "symmetry": "B (⊥ b)", "relative_intensity": 1, "raman_active": true, "kinetic_energy": "S 87%", "motion": "stretches Ge–S"}, {"frequency_cm-1": 334, "symmetry": "A (∥ b)", "relative_intensity": 4, "raman_active": true, "kinetic_energy": "S 84%", "motion": "stretches Ge–S and Rh–S"}, {"frequency_cm-1": 352, "symmetry": "A (∥ b)", "relative_intensity": 0, "raman_active": true, "kinetic_energy": "S 92%", "motion": "stretches Rh–S"}, {"frequency_cm-1": 353, "symmetry": "B (⊥ b)", "relative_intensity": 5, "raman_active": true, "kinetic_energy": "S 88%", "motion": "stretches Rh–S"}, {"frequency_cm-1": 360, "symmetry": "B (⊥ b)", "relative_intensity": 0, "raman_active": true, "kinetic_energy": "S 90%", "motion": "stretches Ge–S"}, {"frequency_cm-1": 377, "symmetry": "A (∥ b)", "relative_intensity": 0, "raman_active": true, "kinetic_energy": "S 87%", "motion": "stretches Rh–S"}, {"frequency_cm-1": 398, "symmetry": "B (⊥ b)", "relative_intensity": 0, "raman_active": true, "kinetic_energy": "S 89%", "motion": "stretches Rh–S"}]}, "structure": {"cell": {"a": 5.976, "b": 5.961, "c": 6.061, "beta": 113.91}, "sites": [["Ge", "2a", 0.1545, 0, 0.1185], ["Ge", "2a", 0.3396, 0.4964, 0.4335], ["Rh", "2a", 0.2621, 0.1305, 0.5487], ["Rh", "2a", 0.2852, 0.6296, 0.0349], ["S", "2a", 0.1532, 0.7449, 0.6224], ["S", "2a", 0.3355, 0.2502, 0.9365]], "relaxed_in": "r²SCAN", "starting_structure": "a guess, made by putting other elements into a known structure and scaling its cell"}, "ground_state": {"method": "r²SCAN", "program": "dft", "energy_above_hull_meV_per_atom": 16, "magnetic_order": "none"}, "notes_on_the_results": {"notes": ["The Born charges, as means over directions and each element's atoms, are 3.36 for Ge, −3.66 for Rh and 0.30 for S. A line's dipole needn't follow from the mean Born charges, since their principal values run from 2.55 to 4.24 for Ge, from −5.03 to −2.74 for Rh and from −1.10 to 1.00 for S.", "The remaining notes are on the crystal's structure and ground state.", "The crystal lies 16 meV per atom above another structure of this formula, one built by analogy in space group Pbca.", "At its size, the gap in r²SCAN is typically 20 to 40% too narrow, by our tests, and can be under half the real one."]}, "run_times": {"this_property": ["r²SCAN DFPT Γ-point phonons, permittivity and Born charges with their ground state (12 atoms, 192 k-points, further k-points of its own for the field's response): 3.9 min on 16 vCPUs (Intel Xeon)."]}}